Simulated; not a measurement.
{"reaction": "WBr5 + Si2Cl6 → W(SiCl3)Br4 + SiBrCl3", "what": "Silylation in the gas: Br on W changes places with SiCl3 on the Si of Si2Cl6.", "about": "One reaction of two uncharged molecules in the gas. The first is a precursor for atomic layer or chemical vapour deposition, a fragment of one or the product of its earlier exchanges, and the other a co-reactant, etchant, by-product or radical that it may meet. Such reactions run where doses overlap, and are only analogues of those on a surface. The reaction was listed by rule, so the same pair may react faster in another way, and its molecules may never have been made. Each is taken as a monomer, though some, such as BH3 and many of Al's, dimerise. Formulas show which atoms are joined, and no multiple bonds.", "method": {"program": "PySCF 2.15.1, in Gaussian basis sets with density fitting. Elements beyond Kr have scalar-relativistic core potentials, and lighter ones no relativity.", "search": "The learned potential OrbMol-v2 searched each molecule's shapes, conformers and spins. It sought the path from random guesses with the bonds half made, and by drawing the free molecules together, and followed each saddle down on both sides. Isomers of one complex are taken to interconvert freely.", "structures": "The lowest few forms of each molecule and the lowest path's saddles were relaxed in ωB97X-D3(BJ), in def2-TZVP with def2-SVP on C and H. So were that path's intermediates, and the reactants' complex and the deepest one where the potential binds them by over 34 kJ/mol, in one whole spin. That functional also gave the harmonic vibrations (by finite differences), the dipoles, the Mayer bond orders and the Hirshfeld charges, whose free atoms are spherical, spin-restricted Hartree–Fock ones.", "energies": "Single points on those structures in def2-TZVPD, with no counterpoise correction. ωB97M-V is the main method, and each molecule has the spin that is lowest in it. Open shells are unrestricted, and so is a singlet saddle, pair's complex or molecule with a partly filled d shell, where ωB97X-D3(BJ) finds that lower. Those states were tested for stability only in that functional, from which the others start. The d⁰ molecules of Cr, Ru and Os were tested too, unless a doubt says otherwise, but are taken as open shells only where all four functionals prefer that by 8 kJ/mol or more, since exact exchange favours it. Other singlet molecules are restricted and untested. r²SCAN has no exact exchange, and usually puts barriers too low. Spin–orbit coupling is left out, but for the levels of free O, OH and halogen atoms, which are from separate first-order PBE0 runs in our DFT code.", "thermal_terms": "Ideal gases at 1 bar, of rigid rotors with unscaled harmonic vibrations, each in one conformer. The entropy of modes under about 100 cm⁻¹ is damped by Grimme's formula. All the methods share these terms."}, "known_errors": ["Against measurements on small molecules, ωB97M-V missed three of our five marks. Its reaction enthalpies are off by 7 kJ/mol on average (8%) in 27 cases with no transition metal, which passed, and by 20 (24%) in 14 with one, which missed. Its 16 rates of abstraction are off threefold on average, which passed. Its 12 other rates are off twentyfold, and their changes between like cases by 106%, which missed. The worst are its only two of transition metals: Ti(NMe2)4 with NH3 is ten million times too slow, for no known reason, and Fe(CO)4 with H2, which changes spin, 20,000 times too fast. Its 20 activation energies are off by 7 kJ/mol (42%), which missed. In that order CCSD(T), which lacks that Ti case, is off by 6%, 16%, elevenfold, eightfold and 21%. Four more cases have no calculated rate. Nearly all the rates are of silanes and germanes, and none is of Mo, W, Ru, Rh or Ir, nor of an exchange between centres, a silylation, an addition to an oxo or a transfer of O.", "In 47 random cases with a rate, most of them small, a separate search from other random starts gave one over ten times higher in 1 (2%), by 300,000 times, and over ten times lower in 2.", "DFT refines only the potential's lowest saddle for a stage, unless that fails. "], "molecules": {"WBr5": {"spin": "doublet", "reacting_bonds": ["W–Br 2.39 Å, order 1.20"], "charges_e": ["W +0.39"], "dipole_D": 1.19, "symmetry_number": 2}, "Si2Cl6": {"spin": "singlet", "reacting_bonds": ["Si–Si 2.31 Å, order 0.90"], "charges_e": ["Si +0.24"], "dipole_D": 0.0, "symmetry_number": 6}, "W(SiCl3)Br4": {"spin": "doublet", "reacting_bonds": ["W–Si 2.54 Å, order 0.87"], "charges_e": ["W +0.31"], "dipole_D": 2.47, "symmetry_number": 1}, "SiBrCl3": {"spin": "singlet", "reacting_bonds": ["Si–Br 2.18 Å, order 1.25"], "charges_e": ["Si +0.32"], "dipole_D": 0.09, "symmetry_number": 3}}, "reaction_enthalpy_at_298_K_kJ_mol": {"ωB97M-V": -17.8, "PW6B95-D3(BJ)": -7.6, "PBE0-D3(BJ)": -4.6, "r²SCAN-D4": 3.6, "range": "21.4 kJ/mol, 255% of their mean size", "signs": "differ"}, "of_which_zero_point_kJ_mol": 0.4, "reaction_entropy_at_298_K_J_mol_K": 3.5, "ωB97M-V_reaction_free_energy_at_1_bar_kJ_mol": {"100 °C": -19.2, "200 °C": -19.8, "300 °C": -20.4, "400 °C": -21.0}, "paths": [{"whole_spin": "doublet", "tries": 216, "path": "The lowest found, which DFT didn't confirm whole, so it has no rate. A lower one may exist.", "stages": [{"no_saddle_in_DFT": "The potential has one between the reactants' complex and the products' complex. DFT converged no saddle from it.", "electronic_energy_of_the_potentials_saddle_over_the_free_reactants_kJ_mol": {"ωB97M-V": 232.1, "PW6B95-D3(BJ)": 199.6, "PBE0-D3(BJ)": 215.3, "r²SCAN-D4": 221.9, "range": "32.5 kJ/mol, 15% of their mean size", "signs": "agree"}}], "lowest_complexes_found": [{"what": "the products' complex", "enthalpy_over_the_free_reactants_at_298_K_kJ_mol": {"ωB97M-V": -39.6, "PW6B95-D3(BJ)": -38.9, "PBE0-D3(BJ)": -27.3, "r²SCAN-D4": -9.0, "range": "30.6 kJ/mol, 107% of their mean size", "signs": "agree"}, "entropy_at_298_K_J_mol_K": -180.1, "parting": ["W–Br 3.69 Å, order 0.09", "Si–Si 4.39 Å, order 0.00"], "forming": ["W–Si 2.50 Å, order 0.87", "Si–Br 2.20 Å, order 1.16"], "other_bonds_between_the_two": ["W–Cl 2.74 Å, order 0.34"], "charge_on_the_first_reactants_atoms_e": -0.09, "spin_on_them": 1.0}]}], "doubts": ["An open 5d shell has strong spin–orbit coupling, which is left out, and can move these energies by tens of kJ/mol."], "run_times": ["search over shapes, conformers and spins, with the learned potential OrbMol-v2, 4 runs (5 to 9 atoms): 14 to 28 s each on 4 vCPUs (AMD EPYC, Intel Xeon).", "ωB97X-D3(BJ) relaxations and vibrations, and single points in four functionals, in PySCF, 2 runs (6 to 9 atoms): 6,955 to 8,637 s each on 16 vCPUs (AMD EPYC).", "ωB97X-D3(BJ) relaxations and vibrations, and single points in four functionals, in PySCF, 2 runs (5 to 8 atoms): 165 to 576 s each on 8 vCPUs (AMD EPYC).", "search for a reaction's path, with the learned potential OrbMol-v2, 2 runs (14 atoms): 318 to 658 s each on 16 vCPUs (AMD EPYC).", "a saddle search in PySCF, with no result as it passed its time limit: 60,004 s on 32 vCPUs (AMD EPYC).", "ωB97X-D3(BJ) saddle search and vibrations, and single points in four functionals, in PySCF (14 atoms): 40,709 s on 60 vCPUs (AMD EPYC).", "a repeat in ωB97X-V in PySCF, with no result as it passed its time limit: 60,004 s on 32 vCPUs (AMD EPYC).", "ωB97X-D3(BJ) relaxation of a complex, its vibrations, and single points in four functionals, in PySCF (14 atoms): 33,982 s on 32 vCPUs (AMD EPYC)."]}